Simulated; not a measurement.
{"formula": "MgPtZn", "space_group": "Imma", "property": "plasma frequency and Fermi velocity", "method": {"name": "r²SCAN", "program": "The DFT code and BoltzTraP2 26.3.1", "known_error": "In our tests on 28 metals, its plasma frequencies missed the measured ones by 13% in the median and were mostly too high, most of all in the magnets Fe and FeSn, at 1.7 and 2.6 times the measured."}, "notes": ["BoltzTraP2 interpolated the bands from 2471 irreducible k-points. The sums over the Fermi surface are at 300 K, without spin–orbit coupling. The plasma frequency is Drude's, unscreened. All electrons are taken to have one mean free path λ, which isn't calculated. Correlations that make electrons heavier are left out."], "caution": "The crystal's structure or ground state is in some doubt; see the notes after the results.", "values": {"plasma_frequency_eV": 5.93, "rms_fermi_velocity_1e5_m_per_s": 8.96, "resistivity_times_mean_free_path_1e-16_ohm_m2": 13.2, "lowest_plasma_frequency_eV": 4.22, "highest_plasma_frequency_eV": 7.16, "resistivity_times_mean_free_path_along_best_axis_1e-16_ohm_m2": 9.06, "resistivity_times_mean_free_path_along_worst_axis_1e-16_ohm_m2": 26.9}, "structure": {"cell": {"a": 4.965, "b": 5.516, "c": 7.039}, "sites": [["Mg", "4e", 0, 0.25, 0.6345], ["Pt", "4a", 0, 0, 0], ["Zn", "4c", 0.25, 0.25, 0.25]], "relaxed_in": "r²SCAN", "starting_structure": "a guess, made by putting other elements into another crystal's structure, and relaxing or resizing it with learned potentials"}, "ground_state": {"method": "r²SCAN", "program": "dft", "energy_above_hull_meV_per_atom": 0, "magnetic_order": "none"}, "notes_on_the_results": {"notes": ["The plasma frequency is 7.16 eV along c, 6.04 along a and 4.22 along b, with a root mean square of 5.93. On their own k-mesh, these sums have 0.27 states per eV and atom at the Fermi level.", "The resistivity times λ is 9.06 × 10⁻¹⁶ Ω m² along c, 12.6 along a and 26.9 along b, with a harmonic mean of 13.2.", "The remaining notes are on the crystal's structure and ground state.", "Learned potentials relaxed some other structures of this formula and put them higher, and DFT didn't calculate them, so one may still be lower."]}, "run_times": {"this_property": ["r²SCAN single point with band energies (6 atoms, 8×8×8 k-mesh, bands at 140 k-points): 13 s on 4 vCPUs (AMD EPYC).", "r²SCAN single point with band energies, 7 runs (6 atoms, 8×8×8 k-mesh): from 8 s (bands at 343 k-points) to 15 s (bands at 1,236 k-points) on 16 vCPUs (AMD EPYC), summing to 74 s.", "BoltzTraP2, band interpolation and Boltzmann transport, 4 runs (6 atoms, 4 bands): from 11 s (140 irreducible k-points) to 43 s (2,471 irreducible k-points) on 4 vCPUs (AMD EPYC), summing to 76 s.", "Together these used 26 vCPU-minutes."]}}